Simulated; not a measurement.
{"formula": "Zr20Si13", "space_group": "P2/m", "property": "orbital make-up of the electronic states", "method": {"name": "r²SCAN, with Löwdin's projections of the states", "program": "our DFT code", "known_error": "In our tests on 61 crystals, our DFT code and VASP agreed within 0.05 eV on a centre and 1 point on a share nine times in ten, but another choice of orbitals often changes a share by 10 to 60% of itself, and typically moves a centre by 0.1 eV, or by 0.3 for an early metal's d and 0.7 for a metal's p."}, "notes": ["Our DFT code projects the states on free atoms' orbitals, made orthogonal by Löwdin's method, and our own script averages over energy, so counts and shares are approximate.", "A shell's centre is the mean energy of the middle 80% of its filled states, over all its element's atoms, and its marks are the means around their 10% and 90% points. Its count includes its share of the bonds, so a formally empty shell has one too.", "Energies are from the Fermi level, and states are counted down to −17 eV. A shell may have gaps between its marks, so its centre is a mean and needn't be a level. Weight in a distant band can pull a mark far out, and the centre too.", "Densities of states are of both spins, and are converged to about 5%, except beside narrow peaks and in dips. Those at the Fermi level are averaged over about 0.1 eV, so beside a steep edge they take in its tail.", "The rest of the states lies in shells that aren't named, such as most elements' outer s, or in no orbital, as between the atoms. Most metals' empty p shells aren't projected on, so their neighbours' counts and shares take in part of that weight."], "structure": {"cell": {"a": 5.625, "b": 13.929, "c": 8.051, "beta": 90.01}, "sites": [["Zr", "2i", 0, 0.3342, 0], ["Zr", "2j", 0.5, 0.3352, 0], ["Zr", "2k", 0, 0.1675, 0.5], ["Zr", "2l", 0.5, 0.1682, 0.5], ["Zr", "2m", 0.2611, 0, 0.7365], ["Zr", "2n", 0.2497, 0.5, 0.2445], ["Zr", "4o", 0.2508, 0.3748, 0.6258], ["Zr", "4o", 0.2582, 0.1334, 0.1326], ["Si", "1a", 0, 0, 0], ["Si", "2m", 0.2459, 0, 0.3894], ["Si", "2n", 0.2491, 0.5, 0.8875], ["Si", "4o", 0.2472, 0.1971, 0.804], ["Si", "4o", 0.2493, 0.308, 0.307]], "relaxed_in": "r²SCAN", "starting_structure": "a guess, made by putting other elements into another crystal's structure, and relaxing or resizing it with learned potentials"}, "values": {"filled_shells": {"Zr 4d": {"electrons_per_atom": 3.1, "centre_eV": -1.87, "lower_mark_eV": -5.5, "upper_mark_eV": -0.4}, "Si 3p": {"electrons_per_atom": 3.0, "centre_eV": -2.65, "lower_mark_eV": -4.4, "upper_mark_eV": -1.2}}, "states_at_the_fermi_level_per_eV_per_atom": 0.46, "mean_states_per_eV_per_atom_in_ranges_from_the_fermi_level": {"−1.5 to 0 eV": 0.75, "−0.3 to 0 eV": 0.53, "0 to 0.3 eV": 0.41, "0 to 1.5 eV": 0.54}, "shares_at_the_fermi_level_percent": {"Zr 4d": 86, "Si 3p": 8, "the rest": 6}, "states_at_the_fermi_level_per_eV_per_atom_of_its_element": {"Zr 4d": 0.66, "Si 3p": 0.093}}, "ground_state": {"method": "r²SCAN", "program": "our DFT code", "energy_above_hull_meV_per_atom": 58, "magnetic_order": "none"}, "notes_on_the_results": {"notes": ["Within 1.5 eV of the Fermi level the density of states, per eV and atom and averaged over about 0.1 eV, is highest (0.98) at the lower end of that range. Within 1.5 eV of the Fermi level it is lowest (0.39) at +0.15 eV."]}, "run_times": {"this_property": ["Our DFT code, r²SCAN single point with density of states (33 atoms, 105 k-points, 480-point k-mesh for the density of states): 2.1 min on 16 vCPUs (AMD EPYC)."]}}